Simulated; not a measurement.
{"formula": "CaNbF7", "space_group": "P2_1/m", "property": "band gap", "method": {"name": "HSE06, without phonons or spin–orbit coupling, but for the values that name the coupling", "program": "dft", "known_error": "We have no test on such crystals, and in our tests on other compounds of early transition metals HSE06 was usually wider than the measured gap, mostly an edge of absorption, by 0.4 to 1.0 eV."}, "notes": ["HSE06's band edges were sought on its k-mesh, at points where the ground state's bands lie at or near their edges, and where its own levels pointed to a narrower gap. So a place that symmetry doesn't fix is usually taken from those bands, and is only rough.", "Coordinates of k are in the reciprocal axes of the conventional cell."], "values": {"band_gap_eV": 6.77, "gap_type": "indirect", "valence_top_at": "Γ", "conduction_bottom_at": "near k = (0.49, 0.29, −0.5)", "least_direct_gap_eV": 6.85, "least_direct_gap_at": "Γ", "band_gap_with_spin_orbit_eV": 6.77}, "structure": {"cell": {"a": 4.757, "b": 7.016, "c": 6.522, "beta": 94.76}, "sites": [["Ca", "2e", 0.0265, 0.25, 0.3246], ["Nb", "2e", 0.4765, 0.25, 0.7818], ["F", "2e", 0.1747, 0.25, 0.9569], ["F", "2e", 0.5998, 0.25, 0.4988], ["F", "2e", 0.6704, 0.25, 0.0606], ["F", "4f", 0.1923, 0.0744, 0.6323], ["F", "4f", 0.3131, 0.5181, 0.2162]], "relaxed_in": "r²SCAN", "starting_structure": "a guess, made by putting other elements into another crystal's structure, and relaxing or resizing it with learned potentials"}, "ground_state": {"method": "r²SCAN", "program": "dft", "energy_above_hull_meV_per_atom": 0, "band_gap_eV": 5.23, "magnetic_order": "none"}, "notes_on_the_results": {"notes": ["Spin–orbit coupling doesn't change the gap in r²SCAN on this structure, and so is taken not to change HSE06's."]}, "run_times": {"this_property": ["HSE06 single point with band energies (18 atoms, 24 k-points, bands at 6 k-points): 22 s on 16 vCPUs (AMD EPYC).", "r²SCAN+SOC single point with band energies (18 atoms, 48 k-points, with a search for the band edges over many further k-points): 14 s on 16 vCPUs (AMD EPYC).", "Together these used 9.6 vCPU-minutes.", "Of these, the runs added for a study of the band edges with spin–orbit coupling (methods run: r²SCAN+SOC) used 3.7 vCPU-minutes.", "A calculation may also rest on runs that weren't added for it."]}}